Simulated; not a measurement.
{"material": "P2₁ HfZrO₄(10-2) [ferroelectric hafnia (210)] on Pmc2₁ AlGaN₂(100) [wurtzite (11-20)]", "family": "junctions of semiconductors and insulators", "design": {"substrate": "AlGaN2", "film": "HfZrO4 P2_1", "fit": 1}, "method": "One abrupt interface between two stoichiometric slabs in vacuum, at 0 K, with the film strained to the substrate. Indices are on the axes of each space group's standard setting. Each crystal was relaxed beforehand in r²SCAN+rVV10 in VASP. The learned potential PET-MAD ranked its faces and endings, and with D3 chose the arrangement, and but for magnetic metals and some other magnets set the film's thinning and inner displacements and each slab's far face, which DFT holds as they are. r²SCAN+rVV10 in our DFT code (PAW, 480 eV, dipole correction) relaxed up to 6 Å on each side of the interface, and the same atoms of each slab alone, for up to three pairs of endings. The values are those of the pair with the highest work of separation less the cost of its two cuts, which is the potential's less what the bare slabs gain in DFT. Band edges are those of the unstrained bulk crystals in HSE06, plus any spin–orbit shift from r²SCAN in VASP, lined up by the atoms' potentials in each slab's middle, and followed to the interface along any field there.", "check_against_measurements": {"summary": "The valence offsets were compared with published measurements on 103 pairs, whatever face was measured, and the conduction offsets on 40, many of them derived from measured gaps. They were 0.91 and 0.93 eV off (root mean square). Half of the valence offsets were within 0.38 eV, but 19 missed by over 1 eV, and the worst by 3.9 eV. Sorted afterwards, those with a face that is said to be made neutral by a partly filled plane, or with a warning of a field, did no better than predicting no change, and those with a gap of over 6 eV were about 1.2 eV off. The work and the dipole are unchecked. About a fifth of the library was added after this comparison: most of its magnets, ordered alloys and semimetals, every crystal of over 24 atoms, and those with Pr, Nd or a noble gas.", "properties": {"valence offset": {"bar": "missed, with a mean error in a change of 0.92 eV, against a bar of 0.35 and 1.76 for predicting no change", "least_change_taken_as_resolved": "0.95 eV"}, "conduction offset": {"bar": "missed, with a mean error in a change of 0.70 eV, against a bar of 0.35 and 1.42 for predicting no change", "least_change_taken_as_resolved": "0.95 eV"}}}, "warnings": ["Under this face, AlGaN₂'s ordered cell has planes with unlike shares of Ga and Al, where a random alloy's are alike. So its bare levels and the values belong to this ordering and ending, and needn't be the alloy's.", "AlGaN₂ is a small ordered cell, which stands for a crystal whose mixed atoms are usually disordered. Its gap and band edges may differ from a random one's by a few tenths of an eV.", "HfZrO₄ is a small ordered cell, which stands for a crystal whose mixed atoms are usually disordered. Its gap and band edges may differ from a random one's by a few tenths of an eV.", "Nothing tests how far the two crystals would react in time, or whether this interface could be grown. Other faces, endings or oxygen contents can give very different values."], "substrate": {"formula": "AlGaN2", "space_group": "Pmc2_1", "lattice_lengths_A": [3.141, 5.435, 5.088], "face": "(100)", "cells_in_the_ending": 1, "outer_planes_before_relaxing": "Al₂N₂, Ga₂N₂ at 1.6 Å", "on_the_relaxed_bare_face": "each element's outermost atom lies at a depth of 0.0 Å for N, 0.2 Å for Al and 1.5 Å for Ga", "hse06_gap_eV": 4.39, "r2scan_rvv10_gap_without_spin_orbit_coupling_eV": 3.55, "spin_orbit_coupling_included": true, "bare_ionisation_energy_eV": 6.69, "bare_electron_affinity_eV": 2.3}, "film": {"formula": "HfZrO4", "space_group": "P2_1", "lattice_lengths_A": [5.039, 5.06, 5.247], "face": "(10-2)", "cells_in_the_ending": 1, "outer_planes_before_relaxing": "HfO, ZrO at 0.3 Å, O₃ at 0.7 Å, O₂ at 1.1 Å", "on_the_relaxed_bare_face": "each element's outermost atom lies at a depth of 0.0 Å for O, 0.7 Å for Zr and 0.9 Å for Hf", "note": "The lattice lengths are the unstrained crystal's, and the bare levels the strained film's.", "hse06_gap_eV": 5.72, "r2scan_rvv10_gap_without_spin_orbit_coupling_eV": 4.6, "spin_orbit_coupling_included": true, "bare_ionisation_energy_eV": 7.59, "bare_electron_affinity_eV": 1.87}, "fit": "1 cell of HfZrO₄(10-2) on 2 of AlGaN₂(100), with [010] along [001], in 55.3 Å² and 192 atoms; the film is strained by +0.5% and −4.3% in the plane and +1.9% along its normal", "values": {"valence_offset_eV": -1.27, "conduction_offset_eV": 0.07, "work_of_separation_J_per_m2": 2.18, "shortest_distance_across_A": 1.81, "interface_dipole_eV": -0.37, "alignment": "between types I and II, as the two conduction edges are nearly level"}, "standard_errors": {}, "definitions": {"valence_offset_eV": "The film's valence edge less the substrate's.", "conduction_offset_eV": "The film's conduction edge less the substrate's.", "work_of_separation_J_per_m2": "The energy to part the interface into two relaxed slabs, with the film still strained.", "shortest_distance_across_A": "The shortest distance between an atom of the substrate and one of the film.", "interface_dipole_eV": "How far joining raises the film's levels against the substrate's, from where a common vacuum level puts them."}, "search": ["the learned potential PET-MAD, with D3's dispersion, relaxed 32 placings of 2 pairs of endings, and has a work of separation of 2.23 J/m² for this one", "AlGaN₂ ends, before relaxing and in one cell of its face, in Al₂N₂, Ga₂N₂ at 1.6 Å", "HfZrO₄ ends, before relaxing and in one cell of its face, in HfO, ZrO at 0.3 Å, O₃ at 0.7 Å, O₂ at 1.1 Å", "AlGaN₂'s indices are on its ordered cell's axes, and its (100) is the (11-20) face of its parent wurtzite", "HfZrO₄'s indices are on its ordered cell's axes, and its (10-2) is the (210) face of its parent ferroelectric hafnia", "HfZrO₄ is chiral, and the search may have laid it in either hand"], "other_endings": ["in the same DFT with AlGaN₂ ending in Ga₂N₂, Al₂N₂ at 1.6 Å, which ranks 0.46 J/m² behind: valence offset −1.08 eV, conduction offset +0.25 eV, dipole −0.46 eV and work of separation 1.72 J/m², with a bare ionisation energy of 6.97 eV for AlGaN₂ and O–Ga nearest across (its joined cell's furthest atom, of O, moved 0.47 Å)"], "bonding": "shortest distance across 1.81 Å (O–Al, the film's atom first); contacts within 1.17 times their covalent radii and 0.7 Å of both atoms' shortest: O–Al 7.2 per nm² at 1.81–1.95 Å, Hf–N 3.6 per nm² at 2.29–2.75 Å, Zr–N 3.6 per nm² at 2.32–2.55 Å", "structure": {"cell_A": [[5.088, 0.0, 0.0], [0.0, 10.87, 0.0], [0.0, 0.0, 50.4]], "symbols": "Ga Ga N N Al Al N N Ga Ga N N Al Al N N Ga Ga N N Al Al N N Ga Ga N N Al Al N N Ga Ga N N Al Al N N Ga Ga N N Al Al N N Ga Ga N N Al Al N N Ga Ga N N Al Al N N Ga Ga N N Al Al N N Ga Ga N N Al Al N N Ga Ga N N Al Al N N Ga Ga N N Al Al N N Hf O Zr O O O O O O Zr O Hf Hf O Zr O O O O O O Zr O Hf Hf O Zr O O O O O O Zr O Hf Hf O Zr O O O O O O Zr O Hf Hf O Zr O O O O O O Zr O Hf Hf O Zr O O O O O O Zr O Hf Hf O Zr O O O O O O Zr O Hf Hf O Zr O O O O O O Zr O Hf", "substrate_atoms": 96, "positions_from_the_learned_potential_A": [[4.97, 4.7, 6.87], [2.42, 0.74, 6.87], [3.16, 4.48, 6.69], [0.62, 0.95, 6.69], [2.54, 3.6, 8.19], [0.0, 1.84, 8.19], [0.66, 3.59, 8.22], [3.2, 1.85, 8.22], [5.08, 4.53, 9.82], [2.54, 0.91, 9.82], [3.12, 4.48, 9.8], [0.58, 0.95, 9.8], [2.54, 3.62, 11.37], [5.09, 1.82, 11.37], [0.65, 3.58, 11.37], [3.19, 1.85, 11.37], [5.09, 4.52, 12.94], [2.54, 0.92, 12.94], [3.12, 4.49, 12.94], [0.58, 0.94, 12.94], [2.54, 3.62, 14.51], [5.09, 1.82, 14.51], [0.66, 3.58, 14.51], [3.2, 1.85, 14.51], [5.09, 4.52, 16.08], [2.54, 0.92, 16.08], [3.12, 4.49, 16.08], [0.58, 0.94, 16.08], [2.54, 3.62, 17.65], [5.09, 1.82, 17.65], [0.66, 3.58, 17.65], [3.2, 1.85, 17.65], [0.0, 4.53, 19.23], [2.53, 0.91, 19.2], [3.13, 4.49, 19.21], [0.58, 0.95, 19.23], [2.52, 3.62, 20.77], [5.05, 1.85, 20.81], [0.63, 3.63, 20.83], [3.16, 1.85, 20.75], [5.07, 4.59, 22.45], [2.48, 0.86, 22.28], [3.11, 4.47, 22.34], [0.49, 0.99, 22.41], [2.34, 3.46, 23.74], [4.74, 1.96, 23.91], [0.51, 3.6, 23.99], [2.94, 1.74, 23.83], [4.97, 10.13, 6.87], [2.42, 6.17, 6.87], [3.16, 9.92, 6.69], [0.62, 6.38, 6.69], [2.54, 9.03, 8.19], [0.0, 7.27, 8.19], [0.66, 9.02, 8.22], [3.2, 7.28, 8.22], [5.08, 9.96, 9.82], [2.54, 6.34, 9.82], [3.12, 9.92, 9.8], [0.58, 6.39, 9.8], [2.54, 9.05, 11.37], [5.09, 7.25, 11.37], [0.65, 9.02, 11.37], [3.19, 7.29, 11.37], [5.09, 9.95, 12.94], [2.54, 6.35, 12.94], [3.12, 9.93, 12.94], [0.58, 6.38, 12.94], [2.54, 9.05, 14.51], [5.09, 7.25, 14.51], [0.66, 9.02, 14.51], [3.2, 7.29, 14.51], [5.09, 9.95, 16.08], [2.54, 6.35, 16.08], [3.12, 9.93, 16.08], [0.58, 6.38, 16.08], [2.54, 9.05, 17.65], [5.09, 7.25, 17.65], [0.66, 9.02, 17.65], [3.2, 7.29, 17.65], [0.01, 9.96, 19.22], [2.56, 6.34, 19.21], [3.14, 9.93, 19.19], [0.6, 6.38, 19.24], [2.58, 9.03, 20.75], [0.04, 7.26, 20.83], [0.69, 9.03, 20.78], [3.24, 7.26, 20.77], [0.04, 10.01, 22.33], [2.61, 6.33, 22.35], [3.2, 9.89, 22.28], [0.68, 6.46, 22.47], [2.72, 8.92, 23.8], [0.15, 7.57, 23.99], [0.88, 9.26, 23.93], [3.42, 7.19, 23.85], [4.14, 0.48, 42.81], [0.23, 1.79, 43.62], [1.06, 5.85, 43.0], [0.0, 7.31, 43.71], [4.9, 4.32, 42.79], [2.34, 4.15, 42.66], [0.29, 9.82, 42.68], [2.83, 9.69, 42.59], [2.8, 6.57, 42.23], [4.09, 8.17, 42.16], [2.62, 1.4, 41.85], [1.03, 2.76, 42.05], [3.61, 4.86, 41.21], [0.24, 6.24, 41.17], [1.46, 10.14, 40.99], [0.08, 0.98, 41.09], [0.06, 8.63, 40.45], [2.59, 8.47, 40.26], [4.96, 3.45, 40.34], [2.38, 3.34, 40.18], [3.03, 10.83, 39.8], [3.69, 1.82, 39.75], [2.94, 5.89, 39.54], [1.24, 7.09, 39.5], [3.82, 9.26, 38.73], [0.53, 10.35, 38.77], [1.2, 3.62, 38.45], [0.44, 5.45, 38.45], [5.0, 1.98, 38.1], [2.48, 1.88, 37.96], [5.02, 7.78, 37.93], [2.46, 7.68, 37.79], [3.05, 4.22, 37.5], [3.75, 6.07, 37.45], [3.05, 10.26, 37.16], [1.2, 0.45, 37.16], [3.74, 2.62, 36.36], [0.51, 3.68, 36.36], [1.21, 7.86, 36.07], [0.5, 9.72, 36.02], [5.0, 6.25, 35.73], [2.48, 6.16, 35.58], [5.02, 1.18, 35.56], [2.46, 1.09, 35.42], [3.05, 8.49, 35.13], [3.75, 10.35, 35.07], [3.05, 3.66, 34.79], [1.2, 4.73, 34.78], [3.74, 6.89, 33.99], [0.51, 7.96, 33.99], [1.21, 1.27, 33.7], [0.5, 3.13, 33.65], [5.0, 10.53, 33.36], [2.48, 10.44, 33.21], [5.02, 5.46, 33.19], [2.46, 5.37, 33.05], [3.05, 1.9, 32.76], [3.75, 3.75, 32.7], [3.05, 7.94, 32.41], [1.2, 9.01, 32.41], [3.74, 0.3, 31.62], [0.51, 1.36, 31.62], [1.21, 5.55, 31.33], [0.5, 7.4, 31.27], [5.0, 3.93, 30.98], [2.48, 3.84, 30.84], [5.02, 9.74, 30.82], [2.46, 9.69, 30.71], [3.08, 6.15, 30.42], [3.73, 8.02, 30.37], [3.04, 1.38, 30.02], [1.17, 2.44, 30.01], [3.74, 4.57, 29.26], [0.52, 5.61, 29.26], [1.22, 9.82, 29.01], [0.51, 0.81, 28.89], [5.0, 8.18, 28.6], [2.46, 8.08, 28.64], [4.98, 3.11, 28.33], [2.4, 3.15, 28.32], [3.12, 10.38, 28.09], [3.68, 1.46, 28.05], [3.0, 5.6, 27.69], [1.18, 6.7, 27.65], [3.78, 8.83, 26.98], [0.62, 9.9, 26.91], [1.17, 3.22, 26.45], [0.37, 5.09, 26.56], [0.05, 1.57, 25.67], [2.41, 1.47, 26.51], [5.07, 7.44, 25.92], [2.48, 7.45, 26.22], [2.78, 4.07, 25.39], [3.65, 5.85, 25.74], [3.23, 9.86, 25.27], [1.45, 0.03, 25.44]], "relaxed_positions_A": [[4.97, 4.7, 6.87], [2.42, 0.74, 6.87], [3.16, 4.48, 6.69], [0.62, 0.95, 6.69], [2.54, 3.6, 8.19], [0.0, 1.84, 8.19], [0.66, 3.59, 8.22], [3.2, 1.85, 8.22], [5.08, 4.53, 9.82], [2.54, 0.91, 9.82], [3.12, 4.48, 9.8], [0.58, 0.95, 9.8], [2.54, 3.62, 11.37], [5.09, 1.82, 11.37], [0.65, 3.58, 11.37], [3.19, 1.85, 11.37], [5.09, 4.52, 12.94], [2.54, 0.92, 12.94], [3.12, 4.49, 12.94], [0.58, 0.94, 12.94], [2.54, 3.62, 14.51], [5.09, 1.82, 14.51], [0.66, 3.58, 14.51], [3.2, 1.85, 14.51], [5.09, 4.52, 16.08], [2.54, 0.92, 16.08], [3.12, 4.49, 16.08], [0.58, 0.94, 16.08], [2.54, 3.62, 17.65], [5.09, 1.82, 17.65], [0.66, 3.58, 17.65], [3.2, 1.85, 17.65], [-0.0, 4.53, 19.23], [2.53, 0.91, 19.2], [3.13, 4.49, 19.21], [0.57, 0.96, 19.24], [2.52, 3.62, 20.77], [5.04, 1.85, 20.81], [0.62, 3.63, 20.84], [3.15, 1.85, 20.76], [5.06, 4.59, 22.46], [2.46, 0.86, 22.29], [3.1, 4.47, 22.36], [0.48, 0.99, 22.43], [2.33, 3.46, 23.75], [4.72, 1.97, 23.92], [0.49, 3.6, 24.02], [2.91, 1.73, 23.85], [4.97, 10.13, 6.87], [2.42, 6.17, 6.87], [3.16, 9.92, 6.69], [0.62, 6.38, 6.69], [2.54, 9.03, 8.19], [0.0, 7.27, 8.19], [0.66, 9.02, 8.22], [3.2, 7.28, 8.22], [5.08, 9.96, 9.82], [2.54, 6.34, 9.82], [3.12, 9.92, 9.8], [0.58, 6.39, 9.8], [2.54, 9.05, 11.37], [5.09, 7.25, 11.37], [0.65, 9.02, 11.37], [3.19, 7.29, 11.37], [5.09, 9.95, 12.94], [2.54, 6.35, 12.94], [3.12, 9.93, 12.94], [0.58, 6.38, 12.94], [2.54, 9.05, 14.51], [5.09, 7.25, 14.51], [0.66, 9.02, 14.51], [3.2, 7.29, 14.51], [5.09, 9.95, 16.08], [2.54, 6.35, 16.08], [3.12, 9.93, 16.08], [0.58, 6.38, 16.08], [2.54, 9.05, 17.65], [5.09, 7.25, 17.65], [0.66, 9.02, 17.65], [3.2, 7.29, 17.65], [0.0, 9.96, 19.22], [2.55, 6.34, 19.21], [3.13, 9.93, 19.2], [0.59, 6.38, 19.24], [2.58, 9.03, 20.75], [0.04, 7.26, 20.83], [0.69, 9.03, 20.78], [3.24, 7.26, 20.77], [0.03, 10.0, 22.34], [2.6, 6.33, 22.35], [3.18, 9.89, 22.29], [0.67, 6.46, 22.48], [2.71, 8.92, 23.81], [0.14, 7.57, 23.99], [0.87, 9.27, 23.94], [3.41, 7.18, 23.86], [4.14, 0.49, 42.81], [0.23, 1.8, 43.62], [1.06, 5.86, 43.0], [0.0, 7.32, 43.71], [4.9, 4.33, 42.79], [2.34, 4.15, 42.66], [0.29, 9.83, 42.68], [2.83, 9.7, 42.59], [2.8, 6.58, 42.23], [4.09, 8.18, 42.17], [2.62, 1.41, 41.86], [1.03, 2.77, 42.05], [3.61, 4.86, 41.21], [0.24, 6.25, 41.17], [1.46, 10.15, 40.99], [0.08, 0.99, 41.09], [0.06, 8.64, 40.45], [2.59, 8.48, 40.27], [4.96, 3.46, 40.34], [2.38, 3.34, 40.18], [3.03, 10.84, 39.8], [3.69, 1.83, 39.75], [2.94, 5.9, 39.55], [1.24, 7.1, 39.5], [3.82, 9.27, 38.73], [0.53, 10.36, 38.77], [1.2, 3.63, 38.46], [0.44, 5.46, 38.45], [5.0, 1.98, 38.1], [2.48, 1.89, 37.96], [5.03, 7.78, 37.93], [2.46, 7.69, 37.79], [3.05, 4.22, 37.5], [3.75, 6.08, 37.45], [3.05, 10.27, 37.16], [1.2, 0.46, 37.16], [3.74, 2.62, 36.36], [0.51, 3.69, 36.36], [1.21, 7.87, 36.07], [0.5, 9.73, 36.02], [5.0, 6.26, 35.73], [2.48, 6.17, 35.59], [5.03, 1.19, 35.56], [2.46, 1.1, 35.42], [3.05, 8.5, 35.13], [3.75, 10.36, 35.07], [3.05, 3.67, 34.79], [1.2, 4.74, 34.79], [3.74, 6.9, 33.99], [0.51, 7.96, 33.99], [1.21, 1.28, 33.7], [0.5, 3.14, 33.65], [5.0, 10.54, 33.36], [2.48, 10.45, 33.21], [5.03, 5.47, 33.19], [2.46, 5.38, 33.05], [3.05, 1.91, 32.76], [3.75, 3.76, 32.7], [3.05, 7.95, 32.41], [1.2, 9.01, 32.41], [3.74, 0.31, 31.62], [0.51, 1.37, 31.62], [1.21, 5.56, 31.33], [0.5, 7.41, 31.27], [5.0, 3.94, 30.99], [2.48, 3.85, 30.84], [5.03, 9.74, 30.82], [2.46, 9.7, 30.71], [3.09, 6.15, 30.44], [3.73, 8.03, 30.36], [3.05, 1.39, 30.03], [1.17, 2.45, 30.01], [3.74, 4.58, 29.26], [0.55, 5.61, 29.27], [1.22, 9.82, 29.0], [0.53, 0.83, 28.89], [5.0, 8.17, 28.6], [2.45, 8.08, 28.65], [4.98, 3.12, 28.34], [2.41, 3.16, 28.32], [3.14, 10.38, 28.11], [3.68, 1.47, 28.04], [3.02, 5.62, 27.7], [1.18, 6.71, 27.65], [3.77, 8.82, 26.97], [0.63, 9.9, 26.91], [1.17, 3.21, 26.45], [0.38, 5.09, 26.57], [0.03, 1.57, 25.69], [2.39, 1.46, 26.52], [5.06, 7.44, 25.92], [2.47, 7.44, 26.22], [2.77, 4.07, 25.39], [3.66, 5.84, 25.73], [3.21, 9.86, 25.28], [1.44, 0.03, 25.43]], "largest_force_eV_per_A": 0.026}, "notes_on_the_results": {"warnings": ["In the slab of HfZrO₄, the elements' potentials have shifted from the bulk's by amounts that differ by 0.26 eV, and their mean places its edges."]}, "run_times": ["structure search with the learned potential PET-MAD and D3 (192 atoms): 588 s on 16 vCPUs (AMD EPYC).", "r²SCAN+rVV10 potentials and edges of a bulk crystal in our DFT code, 2 runs (8 to 12 atoms): 5 to 9 s each on 16 vCPUs (AMD EPYC).", "HSE06 band edges of a bulk crystal in our DFT code, 2 runs (8 to 12 atoms): 7 to 15 s each on 16 vCPUs (AMD EPYC, Intel Xeon).", "r²SCAN+rVV10 relaxation of a slab in our DFT code, 5 runs (96 to 192 atoms): 59 to 605 s each on 16 vCPUs (AMD EPYC, Intel Xeon).", "r²SCAN+rVV10 single point of a slab in our DFT code, 5 runs (96 to 192 atoms): 30 to 151 s each on 16 vCPUs (AMD EPYC, Intel Xeon)."]}